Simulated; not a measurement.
{"material": "I4/mmm MoSi₂(110) on Imma MgB₇(001)", "family": "metals on semiconductors and insulators", "design": {"substrate": "MgB7", "film": "MoSi2", "fit": 1}, "method": "One abrupt interface between two stoichiometric slabs in vacuum, at 0 K, with the film strained to the substrate. Indices are on the axes of each space group's standard setting. Each crystal was relaxed beforehand in r²SCAN+rVV10 in VASP. The learned potential PET-MAD ranked its faces and endings, and with D3 chose the arrangement, and but for magnetic metals and some other magnets set the film's thinning and inner displacements and each slab's far face, which DFT holds as they are. r²SCAN+rVV10 in our DFT code (PAW, 480 eV, dipole correction) relaxed up to 6 Å on each side of the interface, and the same atoms of each slab alone, for up to three pairs of endings. The values are those of the pair with the highest work of separation less the cost of its two cuts, which is the potential's less what the bare slabs gain in DFT. Band edges are those of the unstrained bulk crystals in HSE06, plus any spin–orbit shift from r²SCAN in VASP, lined up by the atoms' potentials in each slab's middle, and followed to the interface along any field there.", "check_against_measurements": {"summary": "The barriers were compared with published measurements on 249 pairs, whatever face was measured and with a pair's two barriers related by its measured gap, and were 0.45 eV off for electrons and 0.53 for holes (root mean square), with the largest misses on wide gaps. Their differences between two substrates under one metal beat predicting none, though for electrons only narrowly without the gaps of over 5 eV, but those between two metals on one substrate didn't: they were 0.44 eV off against 0.38, though 70% of those measured at 0.2 eV or more had the right sign. The works were compared with those of 62 pairs, mostly from liquid drops on ceramics or glass and then raised by 28% (the median by which the solid metals' calculated surface energies exceed their liquids' measured surface tensions), and were 0.76 J/m² too high on average, most of all on nitrides, SiC and diamond, and their differences were worse than predicting none (1.04 against 0.54 J/m²). The dipole is unchecked. Where two metals' barriers were calculated to differ by 0.65 eV or more, the measured difference was typically a third of that, so a ranking of metals is the calculation's, and may not hold in real contacts. The 25 electron barriers that were calculated at 0.6 eV or less, with 1.5 eV or more for holes, were 0.5 eV too low on average. About a fifth of the library was added after this comparison: most of its magnets, ordered alloys and semimetals, every crystal of over 24 atoms, and those with Pr, Nd or a noble gas. Eleven electron barriers with those metals, seven of them Cr's, were then 0.77 eV off, or 0.43 without Cr on BN, which was 2.2 eV too low. Three more were stopped unfinished.", "properties": {"electron barrier": {"bar": "missed, with an error in a change of substrate of 0.63 eV, against a bar of 0.40 and 1.31 for predicting no change", "least_change_taken_as_resolved": "0.65 eV"}, "hole barrier": {"bar": "missed, with an error in a change of substrate of 0.80 eV, against a bar of 0.40 and 1.71 for predicting no change", "least_change_taken_as_resolved": "0.8 eV"}}, "failed": {"a barrier's change between two metals on one substrate": "an error of 0.44 eV, against a bar of 0.40 and 0.38 for predicting no change", "work of separation": "an error in a change of 1.04 J/m², against a bar of 0.45 and 0.54 for predicting no change"}}, "known_limit": "Against measurements of liquid metals on crystals with a gap, this method's works of separation did worse than predicting no change. They are those of ideal, clean faces, and can be many times the measured ones, above all on diamond, SiC and nitrides. Our DFT code often warns that a k-mesh, which is shifted off Γ, lacks the crystal's symmetry. For 107 bulk crystals with that warning, the HSE06 gaps were within 0.1 eV of VASP's. Its effect on the slabs is untested.", "warnings": ["Only those faces of MgB₇ that have small cells were tried, so it may have one of lower energy.", "Nothing tests how far the two crystals would react in time, or whether this interface could be grown. Other faces, endings or oxygen contents can give very different values."], "caution": "Some of these results are doubtful; see the notes after them.", "substrate": {"formula": "MgB7", "space_group": "Imma", "lattice_lengths_A": [5.954, 10.416, 8.092], "face": "(001)", "cells_in_the_ending": 1, "outer_planes_before_relaxing": "Mg, B₆ at 0.7 Å, MgB₂ at 1.0 Å, B₆ at 1.7 Å (the cut goes through a plane of Mg₂, and leaves it partly filled, with Mg)", "on_the_relaxed_bare_face": "each element's outermost atom lies at a depth of 0.0 Å for Mg and 0.8 Å for B", "hse06_gap_eV": 2.15, "r2scan_rvv10_gap_without_spin_orbit_coupling_eV": 1.67, "spin_orbit_coupling_included": false, "bare_ionisation_energy_eV": 5.49, "bare_electron_affinity_eV": 3.34}, "film": {"formula": "MoSi2", "space_group": "I4/mmm", "lattice_lengths_A": [3.198, 3.198, 7.817], "face": "(110)", "cells_in_the_ending": 1, "outer_planes_before_relaxing": "MoSi₂, MoSi₂ at 2.3 Å", "on_the_relaxed_bare_face": "each element's outermost atom lies at a depth of 0.0 Å for Si and 0.1 Å for Mo", "note": "The lattice lengths are the unstrained crystal's, and the bare levels the strained film's.", "bare_work_function_eV": 4.17}, "fit": "7 cells of MoSi₂(110) on 2 of MgB₇(001), with [1-13] along [100], in 124.0 Å² and 382 atoms; the film is strained by +0.5% and −0.3% in the plane and +0.1% along its normal", "values": {"electron_barrier_eV": 0.61, "hole_barrier_eV": 1.55, "work_of_separation_J_per_m2": 2.61, "shortest_distance_across_A": 2.04, "interface_dipole_eV": 0.22}, "standard_errors": {}, "definitions": {"electron_barrier_eV": "The substrate's conduction edge less the Fermi level.", "hole_barrier_eV": "The Fermi level less the substrate's valence edge.", "work_of_separation_J_per_m2": "The energy to part the interface into two relaxed slabs, with the film still strained.", "shortest_distance_across_A": "The shortest distance between an atom of the substrate and one of the film.", "interface_dipole_eV": "How far joining raises the film's levels against the substrate's, from where a common vacuum level puts them."}, "search": ["the learned potential PET-MAD, with D3's dispersion, relaxed 32 placings, and has a work of separation of 2.92 J/m² for this one", "MgB₇ ends, before relaxing and in one cell of its face, in Mg, B₆ at 0.7 Å, MgB₂ at 1.0 Å, B₆ at 1.7 Å (the cut goes through a plane of Mg₂, and leaves it partly filled, with Mg)", "MoSi₂ ends, before relaxing and in one cell of its face, in MoSi₂, MoSi₂ at 2.3 Å"], "other_endings": [], "bonding": "shortest distance across 2.04 Å (Si–B, the film's atom first); contacts within 1.17 times their covalent radii and 0.7 Å of both atoms' shortest: Si–B 2.4 per nm² at 2.04–2.28 Å, Mo–B 9.7 per nm² at 2.22–2.72 Å, Si–Mg 5.6 per nm² at 2.38–2.89 Å, Mo–Mg 3.2 per nm² at 2.56–2.76 Å", "structure": {"cell_A": [[-11.909, 0.0, 0.0], [-5.954, -10.416, 0.0], [0.0, 0.0, 43.2]], "symbols": "Mg B B B B B B Mg B B B B B B B B B B B B B B B B Mg B B B B B B Mg Mg B B B B B B Mg B B B B B B B B B B B B B B B B Mg B B B B B B Mg Mg B B B B B B Mg B B B B B B B B B B B B B B B B Mg B B B B B B Mg Mg B B B B B B Mg B B B B B B B B B B B B B B B B Mg B B B B B B Mg Mg B B B B B B Mg B B B B B B B B B B B B B B B B Mg B B B B B B Mg Mg B B B B B B Mg B B B B B B B B B B B B B B B B Mg B B B B B B Mg Mg B B B B B B Mg B B B B B B B B B B B B B B B B Mg B B B B B B Mg Mg B B B B B B Mg B B B B B B B B B B B B B B B B Mg B B B B B B Mg Mo Si Si Mo Si Si Mo Si Si Mo Si Si Mo Si Si Mo Si Si Mo Si Si Mo Si Si Mo Si Si Mo Si Si Mo Si Si Mo Si Si Mo Si Si Mo Si Si Mo Si Si Mo Si Si Mo Si Si Mo Si Si Mo Si Si Mo Si Si Mo Si Si Mo Si Si Mo Si Si Mo Si Si Mo Si Si Mo Si Si Mo Si Si Mo Si Si Mo Si Si Mo Si Si Mo Si Si Mo Si Si Mo Si Si Mo Si Si Mo Si Si Mo Si Si Mo Si Si Mo Si Si Mo Si Si Mo Si Si Mo Si Si Mo Si Si", "substrate_atoms": 256, "positions_from_the_learned_potential_A": [[-7.69, -7.81, 7.24], [-8.93, -9.62, 7.85], [-8.94, -6.0, 7.84], [-9.78, -0.63, 8.01], [-8.1, -4.56, 8.01], [-8.1, -0.65, 8.01], [-9.78, -4.58, 8.01], [-5.89, -2.63, 8.1], [-11.89, -6.98, 8.47], [-5.94, -8.64, 8.47], [-7.4, -9.6, 8.78], [-10.45, -6.06, 8.76], [-10.45, -9.56, 8.76], [-7.41, -6.03, 8.78], [-8.94, -1.75, 9.08], [-8.94, -3.46, 9.08], [-8.94, -8.67, 9.37], [-8.94, -6.96, 9.37], [-10.45, -0.8, 9.59], [-7.42, -4.39, 9.6], [-7.42, -0.82, 9.6], [-10.45, -4.41, 9.6], [-11.91, -3.69, 10.17], [-11.91, -1.53, 10.16], [-5.9, -7.81, 10.62], [-8.0, -9.74, 10.5], [-9.86, -5.89, 10.5], [-9.86, -9.74, 10.5], [-8.01, -5.89, 10.51], [-8.93, -0.83, 10.65], [-8.93, -4.38, 10.65], [-10.41, -2.6, 11.25], [-7.45, -2.6, 11.26], [-11.91, -4.34, 11.84], [-11.91, -0.86, 11.83], [-6.89, -5.87, 11.93], [-10.97, -9.76, 11.94], [-10.97, -5.87, 11.94], [-6.9, -9.75, 11.93], [-8.93, -7.81, 12.16], [-8.93, -1.48, 12.32], [-8.93, -3.73, 12.32], [-10.44, -4.39, 12.9], [-7.43, -0.81, 12.9], [-7.43, -4.39, 12.9], [-10.44, -0.81, 12.9], [-11.91, -6.94, 13.06], [-11.91, -8.68, 13.06], [-11.91, -3.48, 13.46], [-11.91, -1.73, 13.46], [-7.43, -6.02, 13.62], [-10.44, -9.6, 13.62], [-10.44, -6.02, 13.62], [-7.43, -9.6, 13.62], [-8.93, -8.94, 14.19], [-8.93, -6.68, 14.19], [-8.93, -2.6, 14.35], [-10.98, -4.54, 14.58], [-6.88, -0.67, 14.58], [-6.88, -4.54, 14.58], [-10.98, -0.67, 14.58], [-11.91, -6.07, 14.68], [-5.95, -9.56, 14.68], [-7.44, -7.81, 15.28], [-10.42, -7.81, 15.28], [-8.93, -9.56, 15.88], [-8.93, -6.07, 15.88], [-9.86, -0.67, 15.98], [-8.0, -4.54, 15.98], [-8.0, -0.67, 15.98], [-9.86, -4.54, 15.98], [-5.95, -2.6, 16.21], [-11.91, -6.68, 16.37], [-11.91, -8.94, 16.37], [-7.46, -9.6, 16.94], [-10.4, -6.02, 16.94], [-10.4, -9.6, 16.94], [-7.46, -6.02, 16.94], [-8.93, -1.73, 17.11], [-8.93, -3.48, 17.11], [-8.93, -8.68, 17.5], [-8.93, -6.94, 17.5], [-10.4, -0.81, 17.67], [-7.46, -4.39, 17.67], [-7.46, -0.81, 17.67], [-10.4, -4.39, 17.67], [-11.91, -3.73, 18.24], [-11.91, -1.48, 18.24], [-11.77, -7.81, 18.4], [-8.0, -9.75, 18.6], [-9.87, -5.88, 18.62], [-9.87, -9.75, 18.63], [-7.99, -5.87, 18.62], [-8.94, -0.86, 18.73], [-8.93, -4.35, 18.73], [-10.42, -2.61, 19.3], [-7.44, -2.6, 19.32], [-11.91, -4.35, 19.92], [-11.91, -0.85, 19.89], [-6.89, -5.86, 20.05], [-10.98, -9.77, 20.05], [-10.96, -5.88, 20.03], [-6.89, -9.73, 20.0], [-8.74, -7.85, 20.03], [-8.94, -1.5, 20.4], [-8.92, -3.71, 20.4], [-10.39, -4.38, 20.97], [-7.47, -0.82, 20.99], [-7.44, -4.39, 21.03], [-10.43, -0.82, 21.0], [-5.95, -6.91, 21.14], [-11.94, -8.7, 21.17], [-11.88, -3.45, 21.48], [-11.91, -1.73, 21.46], [-7.42, -6.03, 21.82], [-10.43, -9.65, 21.75], [-10.37, -5.99, 21.7], [-7.48, -9.59, 21.67], [-8.88, -8.75, 22.17], [-8.86, -6.9, 22.18], [-9.03, -2.59, 22.36], [-10.99, -4.57, 22.58], [-6.98, -0.71, 22.66], [-6.78, -4.57, 22.67], [-11.13, -0.62, 22.62], [-11.92, -6.01, 22.7], [-6.07, -9.57, 22.73], [-10.69, -7.79, 22.87], [-13.64, -7.81, 7.24], [-14.89, -9.62, 7.85], [-14.89, -6.0, 7.84], [-3.82, -0.63, 8.01], [-14.05, -4.56, 8.01], [-2.14, -0.65, 8.01], [-3.83, -4.58, 8.01], [-11.84, -2.63, 8.1], [-5.94, -6.98, 8.47], [-11.89, -8.64, 8.47], [-13.36, -9.6, 8.78], [-4.5, -6.06, 8.76], [-16.41, -9.56, 8.76], [-13.36, -6.03, 8.78], [-2.98, -1.75, 9.08], [-2.99, -3.46, 9.08], [-14.89, -8.67, 9.37], [-14.89, -6.96, 9.37], [-4.49, -0.8, 9.59], [-13.38, -4.39, 9.6], [-1.47, -0.82, 9.6], [-4.49, -4.41, 9.6], [-5.96, -3.69, 10.17], [-5.96, -1.53, 10.16], [-11.86, -7.81, 10.62], [-13.96, -9.74, 10.5], [-3.91, -5.89, 10.5], [-15.82, -9.74, 10.5], [-13.96, -5.89, 10.51], [-2.98, -0.83, 10.65], [-2.98, -4.38, 10.65], [-4.46, -2.6, 11.25], [-1.5, -2.6, 11.26], [-5.95, -4.34, 11.84], [-5.95, -0.86, 11.83], [-12.85, -5.87, 11.93], [-16.92, -9.76, 11.94], [-5.01, -5.87, 11.94], [-12.85, -9.75, 11.93], [-14.89, -7.81, 12.16], [-2.98, -1.48, 12.32], [-2.98, -3.73, 12.32], [-4.48, -4.39, 12.9], [-1.47, -0.81, 12.9], [-13.38, -4.39, 12.9], [-4.48, -0.81, 12.9], [-5.95, -6.94, 13.06], [-5.95, -8.68, 13.06], [-5.95, -3.48, 13.46], [-5.95, -1.73, 13.46], [-13.38, -6.02, 13.62], [-16.39, -9.6, 13.62], [-4.48, -6.02, 13.62], [-13.38, -9.6, 13.62], [-14.89, -8.94, 14.19], [-14.89, -6.68, 14.19], [-2.98, -2.6, 14.35], [-5.03, -4.54, 14.58], [-0.93, -0.67, 14.58], [-12.84, -4.54, 14.58], [-5.03, -0.67, 14.58], [-5.95, -6.07, 14.68], [-11.91, -9.56, 14.68], [-13.4, -7.81, 15.28], [-16.37, -7.81, 15.28], [-14.89, -9.56, 15.88], [-14.89, -6.07, 15.88], [-3.9, -0.67, 15.98], [-13.96, -4.54, 15.98], [-2.05, -0.67, 15.98], [-3.9, -4.54, 15.98], [-11.91, -2.6, 16.21], [-5.95, -6.68, 16.37], [-5.95, -8.94, 16.37], [-13.42, -9.6, 16.94], [-4.45, -6.02, 16.94], [-16.36, -9.6, 16.94], [-13.42, -6.02, 16.94], [-2.98, -1.73, 17.11], [-2.98, -3.48, 17.11], [-14.89, -8.68, 17.5], [-14.89, -6.94, 17.5], [-4.45, -0.81, 17.67], [-13.42, -4.39, 17.67], [-1.51, -0.81, 17.67], [-4.45, -4.39, 17.67], [-5.95, -3.73, 18.24], [-5.95, -1.48, 18.24], [-5.8, -7.8, 18.4], [-13.95, -9.75, 18.62], [-3.91, -5.87, 18.63], [-15.82, -9.75, 18.63], [-13.95, -5.87, 18.63], [-2.99, -0.86, 18.73], [-2.97, -4.35, 18.73], [-4.47, -2.61, 19.3], [-1.49, -2.6, 19.31], [-5.96, -4.35, 19.93], [-5.97, -0.86, 19.93], [-12.85, -5.87, 20.07], [-16.93, -9.75, 20.04], [-5.01, -5.85, 20.04], [-12.85, -9.75, 20.05], [-14.73, -7.81, 20.07], [-3.0, -1.51, 20.4], [-2.97, -3.68, 20.41], [-4.46, -4.36, 20.98], [-1.51, -0.81, 20.94], [-13.4, -4.37, 21.02], [-4.49, -0.84, 21.04], [-11.91, -6.94, 21.16], [-5.99, -8.66, 21.13], [-5.96, -3.45, 21.51], [-5.99, -1.75, 21.52], [-13.4, -6.0, 21.78], [-16.38, -9.64, 21.74], [-4.39, -5.96, 21.73], [-13.45, -9.59, 21.76], [-14.84, -8.7, 22.22], [-14.81, -6.89, 22.23], [-3.08, -2.57, 22.41], [-4.98, -4.46, 22.68], [-0.93, -0.64, 22.52], [-12.7, -4.51, 22.65], [-5.18, -0.64, 22.69], [-5.91, -5.99, 22.7], [-11.99, -9.61, 22.73], [-4.75, -7.78, 22.81], [-14.62, -10.18, 35.87], [-11.24, -0.27, 35.96], [-12.05, -9.68, 35.96], [-15.05, -7.95, 33.69], [-13.36, -9.94, 33.73], [-9.93, -0.01, 33.73], [-14.62, -10.18, 31.46], [-11.23, -0.27, 31.46], [-12.06, -9.68, 31.46], [-15.05, -7.95, 29.22], [-13.36, -9.94, 29.22], [-9.93, -0.01, 29.22], [-14.63, -10.17, 26.99], [-11.2, -0.27, 26.95], [-12.06, -9.68, 26.96], [-15.0, -7.95, 24.78], [-13.37, -9.89, 24.69], [-9.88, -0.02, 24.57], [-12.07, -2.74, 35.87], [-2.74, -3.25, 35.96], [-9.5, -2.24, 35.96], [-0.59, -0.51, 33.69], [-10.81, -2.5, 33.73], [-13.34, -2.99, 33.73], [-12.07, -2.74, 31.46], [-2.73, -3.24, 31.46], [-9.51, -2.24, 31.46], [-0.59, -0.51, 29.2], [-10.81, -2.5, 29.22], [-13.33, -2.99, 29.23], [-12.07, -2.75, 26.98], [-2.72, -3.26, 26.98], [-9.48, -2.21, 26.99], [-0.58, -0.59, 24.7], [-10.76, -2.47, 24.83], [-13.34, -3.06, 24.65], [-3.56, -5.72, 35.87], [-6.14, -6.22, 35.96], [-12.9, -5.21, 35.96], [-3.99, -3.49, 33.69], [-14.21, -5.47, 33.73], [-4.83, -5.97, 33.73], [-3.56, -5.72, 31.46], [-6.13, -6.22, 31.46], [-12.91, -5.22, 31.46], [-3.99, -3.49, 29.22], [-14.22, -5.48, 29.23], [-4.83, -5.97, 29.21], [-3.57, -5.73, 26.98], [-6.13, -6.22, 26.89], [-12.93, -5.22, 26.99], [-3.99, -3.57, 24.79], [-14.25, -5.49, 24.7], [-4.82, -5.96, 24.73], [-6.97, -8.69, 35.87], [-9.54, -9.2, 35.96], [-16.3, -8.19, 35.96], [-7.39, -6.46, 33.69], [-5.7, -8.45, 33.73], [-8.23, -8.94, 33.73], [-6.97, -8.7, 31.46], [-9.53, -9.2, 31.46], [-16.31, -8.19, 31.46], [-7.39, -6.47, 29.2], [-5.71, -8.46, 29.19], [-8.23, -8.95, 29.23], [-6.98, -8.71, 26.93], [-9.52, -9.2, 26.96], [-16.31, -8.21, 26.96], [-7.37, -6.35, 24.56], [-5.82, -8.58, 24.77], [-8.36, -8.85, 24.28], [-4.41, -1.25, 35.87], [-6.99, -1.76, 35.96], [-1.84, -0.75, 35.96], [-10.79, -9.44, 33.69], [-3.15, -1.01, 33.73], [-5.68, -1.5, 33.73], [-4.41, -1.26, 31.46], [-6.98, -1.76, 31.46], [-1.85, -0.75, 31.46], [-10.79, -9.44, 29.21], [-3.16, -1.01, 29.22], [-5.68, -1.5, 29.22], [-4.4, -1.27, 26.96], [-6.96, -1.73, 26.96], [-1.84, -0.77, 26.98], [-10.85, -9.49, 24.8], [-3.1, -1.01, 24.81], [-5.6, -1.55, 24.64], [-7.82, -4.23, 35.87], [-10.39, -4.73, 35.96], [-5.24, -3.73, 35.96], [-8.24, -2.0, 33.69], [-6.55, -3.99, 33.73], [-9.08, -4.48, 33.73], [-7.82, -4.23, 31.46], [-10.38, -4.73, 31.46], [-5.25, -3.73, 31.46], [-8.24, -2.01, 29.21], [-6.55, -3.98, 29.21], [-9.07, -4.47, 29.22], [-7.81, -4.23, 26.93], [-10.37, -4.7, 26.98], [-5.26, -3.74, 26.96], [-8.2, -1.89, 24.8], [-6.58, -3.84, 24.63], [-9.11, -4.37, 24.66], [-11.22, -7.21, 35.87], [-13.8, -7.71, 35.96], [-8.65, -6.7, 35.96], [-11.64, -4.98, 33.69], [-9.95, -6.96, 33.73], [-12.48, -7.45, 33.73], [-11.22, -7.21, 31.46], [-13.78, -7.71, 31.46], [-8.66, -6.71, 31.46], [-11.64, -4.97, 29.22], [-9.96, -6.96, 29.24], [-12.48, -7.45, 29.24], [-11.22, -7.18, 26.99], [-13.79, -7.71, 26.99], [-8.6, -6.69, 27.02], [-11.63, -4.96, 24.76], [-9.83, -6.87, 25.0], [-12.51, -7.4, 24.76]], "relaxed_positions_A": [[-7.69, -7.81, 7.24], [-8.93, -9.62, 7.85], [-8.94, -6.0, 7.84], [-9.78, -0.63, 8.01], [-8.1, -4.56, 8.01], [-8.1, -0.65, 8.01], [-9.78, -4.58, 8.01], [-5.89, -2.63, 8.1], [-11.89, -6.98, 8.47], [-5.94, -8.64, 8.47], [-7.4, -9.6, 8.78], [-10.45, -6.06, 8.76], [-10.45, -9.56, 8.76], [-7.41, -6.03, 8.78], [-8.94, -1.75, 9.08], [-8.94, -3.46, 9.08], [-8.94, -8.67, 9.37], [-8.94, -6.96, 9.37], [-10.45, -0.8, 9.59], [-7.42, -4.39, 9.6], [-7.42, -0.82, 9.6], [-10.45, -4.41, 9.6], [-11.91, -3.69, 10.17], [-11.91, -1.53, 10.16], [-5.9, -7.81, 10.62], [-8.0, -9.74, 10.5], [-9.86, -5.89, 10.5], [-9.86, -9.74, 10.5], [-8.01, -5.89, 10.51], [-8.93, -0.83, 10.65], [-8.93, -4.38, 10.65], [-10.41, -2.6, 11.25], [-7.45, -2.6, 11.26], [-11.91, -4.34, 11.84], [-11.91, -0.86, 11.83], [-6.89, -5.87, 11.93], [-10.97, -9.76, 11.94], [-10.97, -5.87, 11.94], [-6.9, -9.75, 11.93], [-8.93, -7.81, 12.16], [-8.93, -1.48, 12.32], [-8.93, -3.73, 12.32], [-10.44, -4.39, 12.9], [-7.43, -0.81, 12.9], [-7.43, -4.39, 12.9], [-10.44, -0.81, 12.9], [-11.91, -6.94, 13.06], [-11.91, -8.68, 13.06], [-11.91, -3.48, 13.46], [-11.91, -1.73, 13.46], [-7.43, -6.02, 13.62], [-10.44, -9.6, 13.62], [-10.44, -6.02, 13.62], [-7.43, -9.6, 13.62], [-8.93, -8.94, 14.19], [-8.93, -6.68, 14.19], [-8.93, -2.6, 14.35], [-10.98, -4.54, 14.58], [-6.88, -0.67, 14.58], [-6.88, -4.54, 14.58], [-10.98, -0.67, 14.58], [-11.91, -6.07, 14.68], [-5.95, -9.56, 14.68], [-7.44, -7.81, 15.28], [-10.42, -7.81, 15.28], [-8.93, -9.56, 15.88], [-8.93, -6.07, 15.88], [-9.86, -0.67, 15.98], [-8.0, -4.54, 15.98], [-8.0, -0.67, 15.98], [-9.86, -4.54, 15.98], [-5.95, -2.6, 16.21], [-11.91, -6.68, 16.37], [-11.91, -8.94, 16.37], [-7.46, -9.6, 16.94], [-10.4, -6.02, 16.94], [-10.4, -9.6, 16.94], [-7.46, -6.02, 16.94], [-8.93, -1.73, 17.11], [-8.93, -3.48, 17.11], [-8.93, -8.68, 17.5], [-8.93, -6.94, 17.5], [-10.4, -0.81, 17.67], [-7.46, -4.39, 17.67], [-7.46, -0.81, 17.67], [-10.4, -4.39, 17.67], [-11.91, -3.73, 18.24], [-11.91, -1.48, 18.24], [-11.73, -7.82, 18.4], [-8.0, -9.76, 18.61], [-9.86, -5.87, 18.63], [-9.87, -9.76, 18.63], [-8.0, -5.86, 18.62], [-8.94, -0.86, 18.72], [-8.93, -4.34, 18.73], [-10.43, -2.6, 19.34], [-7.43, -2.6, 19.35], [-11.9, -4.35, 19.94], [-11.9, -0.85, 19.91], [-6.88, -5.86, 20.05], [-10.99, -9.76, 20.05], [-10.95, -5.88, 20.06], [-6.88, -9.73, 19.99], [-8.65, -7.8, 20.07], [-8.94, -1.45, 20.39], [-8.92, -3.74, 20.4], [-10.39, -4.39, 20.99], [-7.47, -0.8, 21.0], [-7.44, -4.4, 21.03], [-10.43, -0.8, 21.02], [-5.95, -6.91, 21.13], [-11.94, -8.7, 21.17], [-11.88, -3.46, 21.51], [-11.91, -1.71, 21.5], [-7.42, -6.04, 21.79], [-10.41, -9.63, 21.71], [-10.35, -6.0, 21.74], [-7.49, -9.56, 21.65], [-8.9, -8.76, 22.12], [-8.85, -6.89, 22.23], [-8.92, -2.56, 22.34], [-10.99, -4.58, 22.62], [-6.97, -0.7, 22.67], [-6.79, -4.6, 22.68], [-11.13, -0.57, 22.67], [-11.93, -6.01, 22.72], [-6.11, -9.55, 22.73], [-10.71, -7.82, 22.92], [-13.64, -7.81, 7.24], [-14.89, -9.62, 7.85], [-14.89, -6.0, 7.84], [-3.82, -0.63, 8.01], [-14.05, -4.56, 8.01], [-2.14, -0.65, 8.01], [-3.83, -4.58, 8.01], [-11.84, -2.63, 8.1], [-5.94, -6.98, 8.47], [-11.89, -8.64, 8.47], [-13.36, -9.6, 8.78], [-4.5, -6.06, 8.76], [-16.41, -9.56, 8.76], [-13.36, -6.03, 8.78], [-2.98, -1.75, 9.08], [-2.99, -3.46, 9.08], [-14.89, -8.67, 9.37], [-14.89, -6.96, 9.37], [-4.49, -0.8, 9.59], [-13.38, -4.39, 9.6], [-1.47, -0.82, 9.6], [-4.49, -4.41, 9.6], [-5.96, -3.69, 10.17], [-5.96, -1.53, 10.16], [-11.86, -7.81, 10.62], [-13.96, -9.74, 10.5], [-3.91, -5.89, 10.5], [-15.82, -9.74, 10.5], [-13.96, -5.89, 10.51], [-2.98, -0.83, 10.65], [-2.98, -4.38, 10.65], [-4.46, -2.6, 11.25], [-1.5, -2.6, 11.26], [-5.95, -4.34, 11.84], [-5.95, -0.86, 11.83], [-12.85, -5.87, 11.93], [-16.92, -9.76, 11.94], [-5.01, -5.87, 11.94], [-12.85, -9.75, 11.93], [-14.89, -7.81, 12.16], [-2.98, -1.48, 12.32], [-2.98, -3.73, 12.32], [-4.48, -4.39, 12.9], [-1.47, -0.81, 12.9], [-13.38, -4.39, 12.9], [-4.48, -0.81, 12.9], [-5.95, -6.94, 13.06], [-5.95, -8.68, 13.06], [-5.95, -3.48, 13.46], [-5.95, -1.73, 13.46], [-13.38, -6.02, 13.62], [-16.39, -9.6, 13.62], [-4.48, -6.02, 13.62], [-13.38, -9.6, 13.62], [-14.89, -8.94, 14.19], [-14.89, -6.68, 14.19], [-2.98, -2.6, 14.35], [-5.03, -4.54, 14.58], [-0.93, -0.67, 14.58], [-12.84, -4.54, 14.58], [-5.03, -0.67, 14.58], [-5.95, -6.07, 14.68], [-11.91, -9.56, 14.68], [-13.4, -7.81, 15.28], [-16.37, -7.81, 15.28], [-14.89, -9.56, 15.88], [-14.89, -6.07, 15.88], [-3.9, -0.67, 15.98], [-13.96, -4.54, 15.98], [-2.05, -0.67, 15.98], [-3.9, -4.54, 15.98], [-11.91, -2.6, 16.21], [-5.95, -6.68, 16.37], [-5.95, -8.94, 16.37], [-13.42, -9.6, 16.94], [-4.45, -6.02, 16.94], [-16.36, -9.6, 16.94], [-13.42, -6.02, 16.94], [-2.98, -1.73, 17.11], [-2.98, -3.48, 17.11], [-14.89, -8.68, 17.5], [-14.89, -6.94, 17.5], [-4.45, -0.81, 17.67], [-13.42, -4.39, 17.67], [-1.51, -0.81, 17.67], [-4.45, -4.39, 17.67], [-5.95, -3.73, 18.24], [-5.95, -1.48, 18.24], [-5.76, -7.81, 18.4], [-13.96, -9.75, 18.62], [-3.9, -5.86, 18.63], [-15.81, -9.75, 18.63], [-13.95, -5.86, 18.63], [-2.99, -0.86, 18.73], [-2.97, -4.34, 18.73], [-4.47, -2.6, 19.33], [-1.47, -2.6, 19.34], [-5.95, -4.35, 19.94], [-5.97, -0.85, 19.95], [-12.85, -5.87, 20.08], [-16.93, -9.73, 20.05], [-5.0, -5.86, 20.05], [-12.86, -9.74, 20.06], [-14.67, -7.81, 20.11], [-2.99, -1.48, 20.4], [-2.97, -3.72, 20.4], [-4.46, -4.38, 21.0], [-1.51, -0.8, 20.94], [-13.4, -4.37, 21.03], [-4.49, -0.82, 21.03], [-11.92, -6.94, 21.17], [-6.0, -8.65, 21.11], [-5.96, -3.46, 21.53], [-5.98, -1.73, 21.55], [-13.41, -6.02, 21.79], [-16.38, -9.6, 21.75], [-4.39, -5.98, 21.74], [-13.45, -9.57, 21.78], [-14.86, -8.7, 22.24], [-14.82, -6.89, 22.24], [-3.19, -2.62, 22.39], [-4.98, -4.48, 22.7], [-0.95, -0.63, 22.54], [-12.71, -4.51, 22.67], [-5.14, -0.6, 22.72], [-5.92, -6.0, 22.73], [-11.98, -9.6, 22.76], [-4.77, -7.78, 22.9], [-14.65, -10.2, 35.96], [-11.27, -0.29, 36.04], [-12.08, -9.7, 36.04], [-15.08, -7.97, 33.77], [-13.39, -9.96, 33.81], [-9.96, -0.03, 33.81], [-14.65, -10.2, 31.55], [-11.26, -0.29, 31.55], [-12.09, -9.7, 31.55], [-15.08, -7.97, 29.31], [-13.39, -9.96, 29.28], [-9.97, -0.03, 29.29], [-14.65, -10.2, 27.09], [-11.23, -0.31, 27.0], [-12.09, -9.71, 27.03], [-15.05, -7.97, 24.86], [-13.41, -9.94, 24.79], [-9.93, -0.06, 24.57], [-12.1, -2.76, 35.96], [-2.77, -3.27, 36.04], [-9.53, -2.26, 36.04], [-0.62, -0.53, 33.77], [-10.83, -2.52, 33.81], [-13.36, -3.01, 33.81], [-12.1, -2.76, 31.55], [-2.75, -3.27, 31.55], [-9.54, -2.26, 31.55], [-0.62, -0.53, 29.29], [-10.84, -2.52, 29.29], [-13.37, -3.01, 29.3], [-12.1, -2.78, 27.07], [-2.74, -3.27, 27.02], [-9.52, -2.24, 27.06], [-0.57, -0.68, 24.73], [-10.82, -2.48, 24.91], [-13.39, -3.09, 24.67], [-3.59, -5.74, 35.96], [-6.17, -6.24, 36.04], [-12.93, -5.24, 36.04], [-4.02, -3.51, 33.77], [-14.24, -5.49, 33.81], [-4.86, -5.99, 33.81], [-3.59, -5.74, 31.55], [-6.16, -6.24, 31.55], [-12.94, -5.24, 31.55], [-4.02, -3.51, 29.3], [-14.25, -5.5, 29.29], [-4.86, -5.99, 29.28], [-3.6, -5.75, 27.06], [-6.16, -6.24, 26.96], [-12.97, -5.24, 27.05], [-4.03, -3.57, 24.84], [-14.32, -5.53, 24.76], [-4.88, -5.96, 24.77], [-6.99, -8.71, 35.96], [-9.57, -9.22, 36.04], [-16.33, -8.21, 36.04], [-7.42, -6.48, 33.77], [-5.73, -8.47, 33.81], [-8.26, -8.96, 33.81], [-7.0, -8.72, 31.55], [-9.56, -9.22, 31.55], [-16.34, -8.21, 31.55], [-7.42, -6.48, 29.28], [-5.74, -8.48, 29.25], [-8.26, -8.97, 29.3], [-6.99, -8.73, 27.03], [-9.55, -9.21, 27.01], [-16.35, -8.23, 27.0], [-7.41, -6.35, 24.64], [-5.92, -8.63, 24.81], [-8.54, -8.65, 24.13], [-4.44, -1.27, 35.96], [-7.02, -1.78, 36.04], [-1.87, -0.77, 36.04], [-10.82, -9.46, 33.77], [-3.18, -1.03, 33.81], [-5.71, -1.52, 33.81], [-4.44, -1.28, 31.55], [-7.01, -1.78, 31.55], [-1.88, -0.77, 31.55], [-10.82, -9.45, 29.29], [-3.18, -1.03, 29.28], [-5.7, -1.52, 29.29], [-4.42, -1.3, 27.04], [-7.0, -1.75, 27.02], [-1.87, -0.79, 26.99], [-10.91, -9.55, 24.88], [-3.16, -1.04, 24.8], [-5.67, -1.57, 24.75], [-7.85, -4.25, 35.96], [-10.42, -4.75, 36.04], [-5.27, -3.75, 36.04], [-8.27, -2.02, 33.77], [-6.58, -4.01, 33.81], [-9.11, -4.5, 33.81], [-7.85, -4.25, 31.55], [-10.41, -4.75, 31.55], [-5.28, -3.75, 31.55], [-8.27, -2.03, 29.3], [-6.58, -4.0, 29.27], [-9.1, -4.49, 29.29], [-7.85, -4.24, 27.01], [-10.4, -4.72, 27.04], [-5.28, -3.76, 27.01], [-8.24, -1.93, 24.86], [-6.61, -3.85, 24.68], [-9.17, -4.35, 24.69], [-11.25, -7.23, 35.96], [-13.82, -7.73, 36.04], [-8.68, -6.72, 36.04], [-11.67, -5.0, 33.77], [-9.98, -6.98, 33.81], [-12.51, -7.47, 33.81], [-11.25, -7.23, 31.55], [-13.81, -7.73, 31.55], [-8.69, -6.73, 31.55], [-11.67, -5.0, 29.3], [-9.98, -6.98, 29.29], [-12.52, -7.47, 29.31], [-11.26, -7.19, 27.04], [-13.83, -7.74, 27.05], [-8.63, -6.72, 27.05], [-11.67, -4.98, 24.78], [-9.87, -6.8, 25.01], [-12.56, -7.45, 24.83]], "largest_force_eV_per_A": 0.074}, "notes_on_the_results": {"warnings": ["Alone, the slab of MgB₇ has states deep in its gap, as a face that isn't fully reconstructed does. Its bare levels, the dipole and the work may therefore be far from a real surface's, and so may the line-up where the crystals hardly bond."]}, "run_times": ["structure search with the learned potential PET-MAD and D3 (382 atoms): 1,325 s on 16 vCPUs (AMD EPYC).", "r²SCAN+rVV10 potentials and edges of a bulk crystal in our DFT code (32 atoms): 11 s on 16 vCPUs (Intel Xeon).", "HSE06 band edges of a bulk crystal in our DFT code (32 atoms): 22 s on 16 vCPUs (Intel Xeon).", "r²SCAN+rVV10 relaxation of a slab in our DFT code, 3 runs (126 to 382 atoms): 133 to 1,195 s each on 16 vCPUs (AMD EPYC, Intel Xeon).", "r²SCAN+rVV10 single point of a slab in our DFT code (382 atoms): 664 s on 60 vCPUs (Intel Xeon).", "r²SCAN+rVV10 single point of a slab in our DFT code, 2 runs (126 to 256 atoms): 149 to 318 s each on 16 vCPUs (AMD EPYC, Intel Xeon)."]}